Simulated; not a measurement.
{"material": "ScPd", "structure_type": "space group Pm-3m", "space_group": "Pm-3m (221)", "method": "Plane-wave PAW DFT, on a perfect, fully ordered crystal. r²SCAN, PBEsol and RPBE each relaxed it at 0 K within its space group, and searched its primitive cell for a lower electronic or magnetic state. Each keeps its own lattice. The main method is r²SCAN, whose lattice and moments any further method takes, with no such search. Spin–orbit coupling is left out unless it's named. The values are thermal means at 295 K over the interpolated bands' Fermi surface, of both spins. ρλ is the resistivity times the mean free path if every state has the same path, and at equal specularity and reflection a lower one usually means that walls and grain boundaries cost less. Its mean is that of the mean conductivity. The ballistic conductance is per area of the named plane. Sheets are counted in the double-zone scheme where the space group sticks bands together. A separate HSE06 run did search for a lower state, and the doubts give its result. These values have no lab check of their own.", "conventional_cell_by_method": {"r²SCAN": {"a_A": 3.294}, "PBEsol": {"a_A": 3.2666}, "RPBE": {"a_A": 3.3479}}, "primitive_cell_in_r²SCAN": {"vectors_A": [[3.294, 0.0, 0.0], [0.0, 3.294, 0.0], [0.0, 0.0, 3.294]], "fractional_sites": [["Sc", 0.0, 0.0, 0.0], ["Pd", 0.5, 0.5, 0.5]]}, "doubts": ["Some of these results are doubtful; see the notes after them."], "by_method": {"r²SCAN": {"rho_lambda_1e-16_ohm_m2": 7.85, "ballistic_conductance_1e15_S_m2": {"(001)": 0.844, "(110)": 0.96, "(111)": 1.02, "mean over all planes": 0.955}, "area_of_both_spins_per_A2": 38.9, "mean_speed_1e5_m_s": 7.36, "states_per_eV_and_atom": 0.6}, "PBEsol": {"rho_lambda_1e-16_ohm_m2": 7.6, "ballistic_conductance_1e15_S_m2": {"(001)": 0.877, "(110)": 0.991, "(111)": 1.04, "mean over all planes": 0.987}, "area_of_both_spins_per_A2": 40.2, "mean_speed_1e5_m_s": 6.85, "states_per_eV_and_atom": 0.673}, "RPBE": {"rho_lambda_1e-16_ohm_m2": 8.11, "ballistic_conductance_1e15_S_m2": {"(001)": 0.821, "(110)": 0.93, "(111)": 0.979, "mean over all planes": 0.924}, "area_of_both_spins_per_A2": 37.7, "mean_speed_1e5_m_s": 6.64, "states_per_eV_and_atom": 0.676}, "r²SCAN with spin–orbit coupling": {"rho_lambda_1e-16_ohm_m2": 7.93, "ballistic_conductance_1e15_S_m2": {"(001)": 0.835, "(110)": 0.949, "(111)": 1.01, "mean over all planes": 0.945}, "area_of_both_spins_per_A2": 38.5, "mean_speed_1e5_m_s": 7.31, "states_per_eV_and_atom": 0.6}, "LAK": {"rho_lambda_1e-16_ohm_m2": 7.84, "ballistic_conductance_1e15_S_m2": {"(001)": 0.841, "(110)": 0.962, "(111)": 1.02, "mean over all planes": 0.957}, "area_of_both_spins_per_A2": 39.0, "mean_speed_1e5_m_s": 7.51, "states_per_eV_and_atom": 0.589}, "TASK": {"rho_lambda_1e-16_ohm_m2": 7.86, "ballistic_conductance_1e15_S_m2": {"(001)": 0.845, "(110)": 0.96, "(111)": 1.01, "mean over all planes": 0.954}, "area_of_both_spins_per_A2": 38.9, "mean_speed_1e5_m_s": 7.98, "states_per_eV_and_atom": 0.556}, "HSE06": {"rho_lambda_1e-16_ohm_m2": 7.82, "ballistic_conductance_1e15_S_m2": {"(001)": 0.843, "(110)": 0.965, "(111)": 1.02, "mean over all planes": 0.959}, "area_of_both_spins_per_A2": 39.1, "mean_speed_1e5_m_s": 8.77, "states_per_eV_and_atom": 0.509}}, "mean_rho_lambda": {"range_across_methods_as_percent_of_their_mean": 6.5, "over_copper's_in_the_same_functional": {"r²SCAN": 1.19, "PBEsol": 1.17, "RPBE": 1.17, "r²SCAN with spin–orbit coupling": 1.2, "LAK": 1.19, "TASK": 1.2, "HSE06": 1.19}}, "sheets_in_r²SCAN_at_0_K_with_at_least_1_percent_of_the_area": [{"copies": 1, "form": "open", "percent_of_the_area": 82.0, "mean_speed_1e5_m_s": 7.76}, {"copies": 1, "form": "closed, around electrons", "percent_of_the_area": 18.0, "mean_speed_1e5_m_s": 5.36}], "percent_of_the_projected_states_within_0.1_eV_of_the_Fermi_level_in_r²SCAN": {"Sc s": 10, "Sc p": 5, "Sc d": 53, "Pd s": 5, "Pd p": 8, "Pd d": 18}, "notes_on_the_results": {"doubts": ["In RPBE the program warned that its phonons hadn't converged with their meshes.", "In HSE06 the program warned of a possible lower state, with a gap or unpaired spins, though true metals can get that warning too. A search of the primitive cell found none."]}, "run_times": ["r²SCAN relaxation of the crystal, with a search for lower electronic states, in the DFT code (2 atoms): 17 s on 32 vCPUs (AMD EPYC).", "PBEsol relaxation of the crystal, with a search for lower electronic states, in the DFT code (2 atoms): 10 s on 32 vCPUs (AMD EPYC).", "RPBE relaxation of the crystal, with a search for lower electronic states, in the DFT code (2 atoms): 12 s on 32 vCPUs (AMD EPYC).", "r²SCAN Fermi surface, in the DFT code (2 atoms): 8 s on 16 vCPUs (Intel Xeon 6975P-C).", "PBEsol Fermi surface, in the DFT code (2 atoms): 7 s on 16 vCPUs (Intel Xeon Platinum 8488C).", "RPBE Fermi surface, in the DFT code (2 atoms): 4 s on 16 vCPUs (Intel Xeon 6975P-C).", "r²SCAN with spin–orbit coupling Fermi surface, in the DFT code (2 atoms): 12 s on 16 vCPUs (Intel Xeon Platinum 8488C).", "LAK Fermi surface, in the DFT code (2 atoms): 7 s on 16 vCPUs (Intel Xeon 6975P-C).", "TASK Fermi surface, in the DFT code (2 atoms): 10 s on 16 vCPUs (Intel Xeon).", "HSE06 Fermi surface, in the DFT code (2 atoms): 16 s on 16 vCPUs (AMD EPYC 9755).", "HSE06 Fermi surface after a search for lower electronic states, in the DFT code (2 atoms): 47 s on 16 vCPUs (Intel Xeon)."]}